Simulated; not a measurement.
{"material": "amorphous Ge₃₀Si₆Se₆₄", "family": "chalcogenide glasses", "design": {"Ge": 30, "As": 0, "Sb": 0, "Si": 6, "Ga": 0, "chalcogens": {"Se": 100}}, "nominal_atomic_percent": {"Ge": 30, "Si": 6, "Se": 64.0}, "method": "One small cell of this glass, which a learned potential quenched from the melt. r²SCAN-D3 in the DFT code relaxed the atoms without spin, in a cell whose volume the potential had set, and HSE06 was run on the result. A gap lies between a cell's highest filled and lowest empty levels at Γ. The gap without tail states leaves about four orbitals per hundred atoms out of each band. The formation energy is from the elements' crystals, with no correction. The quench is many orders of magnitude faster than any real melt's, and the glass has no hydrogen or pores, so a deposited film may be denser or lighter. This composition may crystallise or unmix when it is really melted. In tests r²SCAN-D3 lowered the potential's resting cells by 20 to 75 meV/atom, so the potential's structures are approximate.", "check_against_measurements": "None of these values has been checked against measurements.", "atoms_in_the_cell": {"Ge": 24, "Se": 51, "Si": 4}, "shows_crystalline_order": false, "formation_energy_ev_per_atom": -0.217, "r2scan_gap_ev": 1.228, "r2scan_gap_without_tail_states_ev": 1.731, "hse06_gap_ev": 1.712, "hse06_gap_without_tail_states_ev": 2.275, "relaxation": {"converged": true, "steps": 12, "energy_change_ev": -1.726, "largest_force_left_ev_per_angstrom": 0.052}, "structure_from_the_learned_potential": {"cubic_cell_side_angstrom": 13.466, "positions_angstrom": {"Ge": [[5.893, 5.116, 7.092], [6.403, 7.769, 0.663], [3.568, 3.036, 8.954], [5.358, 2.089, 12.448], [3.316, 0.057, 1.082], [8.316, 13.043, 5.632], [3.638, 10.731, 9.564], [4.445, 8.497, 7.433], [3.439, 10.047, 1.124], [13.403, 3.194, 8.793], [11.126, 12.076, 11.234], [6.717, 2.63, 4.107], [9.059, 0.413, 13.209], [6.93, 11.087, 8.344], [0.292, 1.808, 2.485], [2.307, 5.781, 7.602], [13.122, 4.68, 4.951], [8.178, 3.453, 9.396], [11.216, 2.627, 10.918], [9.868, 8.313, 0.768], [13.34, 9.099, 0.847], [5.1, 0.589, 9.448], [10.828, 6.311, 3.656], [10.958, 0.5, 3.025]], "Se": [[1.832, 1.881, 0.652], [4.366, 8.473, 13.099], [9.422, 12.629, 1.865], [10.063, 6.016, 1.409], [10.32, 0.808, 5.33], [3.731, 4.316, 6.324], [3.282, 12.647, 3.302], [12.976, 8.453, 9.365], [13.163, 13.031, 3.049], [5.562, 4.433, 13.002], [8.064, 3.291, 2.243], [11.936, 9.9, 6.042], [4.881, 10.962, 2.781], [7.86, 9.506, 1.32], [6.162, 7.37, 6.281], [11.419, 9.519, 2.13], [2.703, 11.749, 13.102], [11.291, 2.102, 8.582], [3.388, 1.522, 11.239], [12.921, 10.731, 12.324], [4.515, 8.416, 9.765], [6.251, 5.062, 9.441], [11.559, 2.562, 1.914], [2.27, 7.959, 6.693], [2.719, 5.208, 9.825], [9.403, 3.974, 11.544], [13.266, 3.821, 11.074], [13.379, 5.226, 7.382], [7.701, 13.405, 7.89], [7.389, 6.551, 12.43], [6.993, 1.553, 10.749], [11.641, 0.688, 12.369], [11.562, 12.047, 8.9], [4.631, 10.914, 7.119], [13.156, 6.77, 3.822], [9.106, 7.554, 4.731], [8.927, 11.767, 11.857], [10.024, 8.255, 11.801], [6.055, 6.498, 2.64], [5.662, 0.568, 0.733], [1.273, 3.087, 4.273], [6.521, 0.281, 4.265], [10.82, 4.216, 4.85], [13.378, 7.221, 12.893], [7.562, 3.735, 6.051], [4.635, 3.342, 3.191], [5.695, 11.786, 10.525], [1.659, 9.099, 2.391], [8.211, 10.713, 5.056], [1.622, 1.739, 8.125], [9.425, 8.862, 8.282]], "Si": [[6.096, 4.385, 1.783], [12.249, 8.659, 11.525], [11.495, 9.843, 8.294], [9.742, 9.319, 6.043]]}}, "structure_relaxed_by_dft": {"cubic_cell_side_angstrom": 13.466, "positions_angstrom": {"Ge": [[6.058, 5.318, 7.044], [6.256, 7.707, 0.68], [3.759, 3.153, 9.169], [5.158, 2.09, 12.489], [3.272, 0.107, 1.189], [8.319, 13.043, 5.827], [3.654, 10.608, 9.664], [4.614, 8.581, 7.434], [3.337, 10.099, 1.035], [0.074, 3.109, 8.751], [11.173, 12.107, 11.205], [6.594, 2.59, 4.156], [9.182, 0.492, 13.12], [6.874, 10.944, 8.595], [0.163, 1.613, 2.608], [2.416, 5.848, 7.715], [13.073, 4.511, 4.981], [8.179, 3.35, 9.38], [11.283, 2.758, 10.805], [9.457, 7.933, 0.405], [13.176, 9.216, 0.75], [5.167, 0.529, 9.412], [10.961, 6.334, 3.62], [10.839, 0.375, 3.021]], "Se": [[1.777, 1.943, 0.89], [4.239, 8.463, 13.068], [9.322, 12.638, 1.781], [10.03, 5.852, 1.488], [10.337, 0.726, 5.348], [3.872, 4.474, 6.443], [3.209, 12.604, 3.358], [13.11, 8.383, 9.224], [13.036, 12.837, 3.008], [4.901, 4.332, 13.193], [7.765, 3.28, 2.192], [12.064, 10.024, 5.995], [4.778, 10.96, 2.743], [7.759, 9.42, 1.297], [6.29, 7.526, 6.134], [11.192, 9.339, 1.853], [2.696, 11.887, 13.079], [11.361, 2.189, 8.488], [3.277, 1.517, 11.212], [13.086, 10.733, 12.13], [4.925, 8.433, 9.729], [6.765, 5.401, 9.287], [11.514, 2.458, 1.973], [2.372, 8.004, 6.798], [2.671, 5.339, 9.957], [9.436, 3.972, 11.499], [13.346, 3.938, 10.952], [0.069, 5.184, 7.327], [7.975, 13.228, 8.134], [7.612, 6.592, 12.637], [6.884, 1.652, 10.871], [11.74, 0.736, 12.247], [11.851, 11.994, 8.932], [4.569, 10.944, 7.153], [13.354, 6.515, 3.744], [9.266, 7.769, 4.458], [8.983, 11.771, 11.76], [10.197, 8.24, 11.542], [5.55, 6.447, 2.585], [5.575, 0.599, 0.789], [0.885, 2.558, 4.713], [6.407, 0.282, 4.58], [10.745, 4.406, 5.035], [0.237, 7.4, 12.758], [7.525, 3.728, 6.05], [4.45, 3.199, 3.381], [5.626, 11.865, 10.63], [1.413, 9.48, 2.32], [8.285, 10.81, 4.976], [1.849, 1.792, 8.155], [9.532, 8.917, 8.134]], "Si": [[5.737, 4.31, 1.845], [12.403, 8.623, 11.36], [11.619, 9.819, 8.238], [9.855, 9.42, 5.913]]}}, "run_times": ["a learned potential's quench at 0.5 K/ps in LAMMPS, 4 melts to a run, 4 runs (400 atoms): 7,572 to 7,704 s each on 4 vCPUs (Intel Xeon).", "a learned potential's quench of 6 small cells in LAMMPS (80 atoms): 243 s on 4 vCPUs (AMD EPYC).", "r²SCAN-D3 relaxation, 6 runs (79 to 81 atoms): 87 to 284 s each on 16 vCPUs (AMD EPYC, Intel Xeon).", "r²SCAN-D3 single point, 6 runs (79 to 81 atoms): 9 to 32 s each on 16 vCPUs (AMD EPYC, Intel Xeon).", "HSE06 single point, 6 runs (79 to 81 atoms): 27 to 104 s each on 16 vCPUs (AMD EPYC, Intel Xeon)."]}